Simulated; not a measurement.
{"step": "SiFN(CH3)2* → N(CH3)2* + SiF*", "face": "IrSi(011)", "method": "r²SCAN+rVV10 single points in two plane-wave PAW programs, our DFT code and VASP 6.6.1 (at 600 eV, mostly on its GW or hard potentials, with real-space projectors and from a rough start in RPBE), on a saddle and the minima on its two sides, as rev-vdW-DF2 made them from a learned potential's path. They share the slab of 96 atoms, the k-mesh and the smearing. Both values are without spin, so that they can be compared. rev-vdW-DF2 found no moment at the saddle, though r²SCAN may have a lower, magnetic state. The minima needn't be the lowest states of the reactants and products, and a star marks what is adsorbed. This tests the programs, and says nothing of the functional's own error.", "bonded": {"before": "N to 1 Si; Si to 2 Ir and 1 Si", "top": "N to 1 Si; Si to 3 Ir and 2 Si", "after": "N to 1 Si; Si to 3 Ir and 2 Si"}, "top_above_the_minimum_before_it_eV": {"our DFT code": 0.508, "VASP": 0.507, "difference": "0.001 eV, 0.2% of their mean size"}, "top_above_the_minimum_after_it_eV": {"our DFT code": 0.214, "VASP": 0.221, "difference": "0.007 eV, 3.2% of their mean size"}, "run_times": ["r²SCAN+rVV10 single point on a slab in our DFT code, with a search for lower electronic states, 3 runs (107 atoms): 119 to 504 s each on 16 vCPUs (AMD EPYC, Intel Xeon)."]}